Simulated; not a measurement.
{"series": "Adsorption of the chlorosilanes on bare GaN(10-10), beyond DFT", "what_changes": "the number of Cl", "about": "These values are gathered from the members' own records, and the series may have further members that aren't given here. A pair of members is compared in the methods that have both. The methods disagree on it if two put it in opposite orders, each by more than any stated margin, and it's otherwise too close to tell if one is within that margin. Signs are counted likewise. A percentage is null where the mean size is within the margin. Agreement between methods doesn't show that they're right.", "quantities": [{"quantity": "adsorption energy, in eV", "methods_and_checks": ["Plane-wave PAW DFT, with one adsorbate in a periodic slab's cell. A learned potential proposed the poses, r²SCAN+rVV10 relaxed the best, and the other functionals took its lowest structure, which they relaxed again on metals and left as it was elsewhere, so another form may be lower in them. Each value is for the lowest structure found in which the adsorbate stays whole, counted from the clean slab and the free adsorbate, and is negative for binding. A member that reacted in every start, or in effect in its lowest structure, is missing. Reactions weren't searched for and no barrier was calculated, so a member with no remark on a lower product may be only metastable too. Members can also differ in their cell, as each one's coverage shows, and unlike surfaces in their slab's thickness and in how fully they're ended. The methods beyond DFT are single points on r²SCAN+rVV10's structures. The RPA takes the whole slab and PBEsol's orbitals, and rSE adds renormalised single excitations. A CCSD(T)-corrected value is RPA+rSE's on the slab, or failing that r²SCAN+rVV10's, plus CCSD(T)'s difference from it on a capped cluster."], "members": [{"member": "SiH4", "note": "1.0 per nm²; H partly bonded to the surface's Ga at 1.94 Å; the search also met a lower product of a reaction, at -2.53 eV in r²SCAN+rVV10; in r²SCAN+rVV10 its class is unchecked against measurements; in RPA+rSE its class is unchecked against measurements", "RPA+rSE": -0.42, "RPA": -0.29, "r²SCAN+rVV10": -0.5, "rev-vdW-DF2": -0.43, "RPBE-D3": -0.42, "HSE06-D3": -0.58, "ωB97M-V": -0.49}, {"member": "SiCl4", "note": "1.0 per nm²; Cl partly bonded to the surface's Ga at 2.67 Å; the search also met a lower product of a reaction, at -3.01 eV in r²SCAN+rVV10; in r²SCAN+rVV10 its class is unchecked against measurements; in RPA+rSE its class is unchecked against measurements", "RPA+rSE": -0.58, "RPA": -0.45, "r²SCAN+rVV10": -0.65, "rev-vdW-DF2": -0.53, "RPBE-D3": -0.57, "HSE06-D3": -0.81, "ωB97M-V": -0.71}], "agreement": {"margin": 0.05, "all methods": {"on_each_member's_sign": {"agree": 2, "disagree": 0}, "on_each_pair's_order": {"agree": 1, "disagree": 0}}, "RPA against RPA+rSE": {"on_each_member's_sign": {"agree": 2, "disagree": 0}, "on_each_pair's_order": {"agree": 1, "disagree": 0}, "mean_difference": 0.13, "mean_absolute_difference_as_percent_of_the_mean_size": 26.0, "mean_absolute_difference_in_changes_between_members_as_percent_of_their_mean_size": 0.0}, "r²SCAN+rVV10 against RPA+rSE": {"on_each_member's_sign": {"agree": 2, "disagree": 0}, "on_each_pair's_order": {"agree": 1, "disagree": 0}, "mean_difference": -0.075, "mean_absolute_difference_as_percent_of_the_mean_size": 15.0, "mean_absolute_difference_in_changes_between_members_as_percent_of_their_mean_size": 6.2}, "rev-vdW-DF2 against RPA+rSE": {"on_each_member's_sign": {"agree": 2, "disagree": 0}, "on_each_pair's_order": {"agree": 1, "disagree": 0}, "mean_difference": 0.02, "mean_absolute_difference_as_percent_of_the_mean_size": 6.0, "mean_absolute_difference_in_changes_between_members_as_percent_of_their_mean_size": 37.5}, "RPBE-D3 against RPA+rSE": {"on_each_member's_sign": {"agree": 2, "disagree": 0}, "on_each_pair's_order": {"agree": 1, "disagree": 0}, "mean_difference": 0.005, "mean_absolute_difference_as_percent_of_the_mean_size": 1.0, "mean_absolute_difference_in_changes_between_members_as_percent_of_their_mean_size": 6.3}, "HSE06-D3 against RPA+rSE": {"on_each_member's_sign": {"agree": 2, "disagree": 0}, "on_each_pair's_order": {"agree": 1, "disagree": 0}, "mean_difference": -0.195, "mean_absolute_difference_as_percent_of_the_mean_size": 39.0, "mean_absolute_difference_in_changes_between_members_as_percent_of_their_mean_size": 43.8}, "ωB97M-V against RPA+rSE": {"on_each_member's_sign": {"agree": 2, "disagree": 0}, "on_each_pair's_order": {"agree": 1, "disagree": 0}, "mean_difference": -0.1, "mean_absolute_difference_as_percent_of_the_mean_size": 20.0, "mean_absolute_difference_in_changes_between_members_as_percent_of_their_mean_size": 37.5}}}]}